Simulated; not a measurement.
{"material": "R-3m Bi₂GeTe₄(0001) on Fm-3m Ar(111)", "family": "junctions of semiconductors and insulators", "design": {"substrate": "Ar", "film": "Bi2GeTe4", "fit": 1}, "method": "One abrupt interface between two stoichiometric slabs in vacuum, at 0 K, with the film strained to the substrate. Indices are on the axes of each space group's standard setting. Each crystal was relaxed beforehand in r²SCAN+rVV10 in VASP. The learned potential PET-MAD ranked its faces and endings, and with D3 chose the arrangement, and but for magnetic metals and some other magnets set the film's thinning and inner displacements and each slab's far face, which DFT holds as they are. r²SCAN+rVV10 in our DFT code (PAW, 480 eV, dipole correction) relaxed up to 6 Å on each side of the interface, and the same atoms of each slab alone, for up to three pairs of endings. The values are those of the pair with the highest work of separation less the cost of its two cuts, which is the potential's less what the bare slabs gain in DFT. Band edges are those of the unstrained bulk crystals in HSE06, plus any spin–orbit shift, lined up by the atoms' potentials in each slab's middle, and followed to the interface along any field there. The spin–orbit shifts of Bi₂GeTe₄ are HSE06's own, on that build. They're how far the whole zone's edges move, against the mean potential, when the coupling is turned on.", "check_against_measurements": {"summary": "The valence offsets were compared with published measurements on 103 pairs, whatever face was measured, and the conduction offsets on 40, many of them derived from measured gaps. They were 0.91 and 0.93 eV off (root mean square). Half of the valence offsets were within 0.38 eV, but 19 missed by over 1 eV, and the worst by 3.9 eV. Sorted afterwards, those with a face that is said to be made neutral by a partly filled plane, or with a warning of a field, did no better than predicting no change, and those with a gap of over 6 eV were about 1.2 eV off. The work and the dipole are unchecked. About a fifth of the library was added after this comparison: most of its magnets, ordered alloys and semimetals, every crystal of over 24 atoms, and those with Pr, Nd or a noble gas.", "properties": {"valence offset": {"bar": "missed, with a mean error in a change of 0.92 eV, against a bar of 0.35 and 1.76 for predicting no change", "least_change_taken_as_resolved": "0.95 eV"}, "conduction offset": {"bar": "missed, with a mean error in a change of 0.70 eV, against a bar of 0.35 and 1.42 for predicting no change", "least_change_taken_as_resolved": "0.95 eV"}}}, "known_limit": "Our DFT code often warns that a k-mesh, which is shifted off Γ, lacks the crystal's symmetry. For 107 bulk crystals with that warning, the HSE06 gaps were within 0.1 eV of VASP's. Its effect on the slabs is untested.", "warnings": ["Nothing tests how far the two crystals would react in time, or whether this interface could be grown. Other faces, endings or oxygen contents can give very different values."], "caution": "Some of these results are doubtful; see the notes after them.", "substrate": {"formula": "Ar", "space_group": "Fm-3m", "lattice_lengths_A": [5.176, 5.176, 5.176], "face": "(111)", "cells_in_the_ending": 1, "outer_planes_before_relaxing": "Ar, Ar at 3.0 Å", "hse06_gap_eV": 10.41, "r2scan_rvv10_gap_without_spin_orbit_coupling_eV": 9.53, "spin_orbit_coupling_included": false, "bare_ionisation_energy_eV": 10.9, "bare_electron_affinity_eV": 0.49}, "film": {"formula": "Bi2GeTe4", "space_group": "R-3m", "lattice_lengths_A": [4.333, 4.333, 42.277], "face": "(0001)", "cells_in_the_ending": 1, "outer_planes_before_relaxing": "Te, Bi at 1.7 Å", "on_the_relaxed_bare_face": "each element's outermost atom lies at a depth of 0.0 Å for Te, 1.8 Å for Bi and 5.6 Å for Ge", "note": "The lattice lengths are the unstrained crystal's, and the bare levels the strained film's.", "hse06_gap_eV": 0.11, "r2scan_rvv10_gap_without_spin_orbit_coupling_eV": 0.88, "spin_orbit_coupling_included": true, "bare_ionisation_energy_eV": 5.02, "bare_electron_affinity_eV": 4.91}, "fit": "3 cells of Bi₂GeTe₄(0001) on 4 of Ar(111), with [1-100] along [10-1], in 46.4 Å² and 70 atoms; the film is strained by −2.5% and −2.5% in the plane and +2.9% along its normal", "values": {"valence_offset_eV": 5.96, "conduction_offset_eV": -4.34, "work_of_separation_J_per_m2": 0.12, "shortest_distance_across_A": 3.95, "interface_dipole_eV": 0.08, "alignment": "straddling (type I), with the lower conduction edge in Bi₂GeTe₄ and the higher valence edge in Bi₂GeTe₄"}, "standard_errors": {}, "definitions": {"valence_offset_eV": "The film's valence edge less the substrate's.", "conduction_offset_eV": "The film's conduction edge less the substrate's.", "work_of_separation_J_per_m2": "The energy to part the interface into two relaxed slabs, with the film still strained.", "shortest_distance_across_A": "The shortest distance between an atom of the substrate and one of the film.", "interface_dipole_eV": "How far joining raises the film's levels against the substrate's, from where a common vacuum level puts them."}, "search": ["the learned potential PET-MAD, with D3's dispersion, relaxed 32 placings, and has a work of separation of 0.12 J/m² for this one", "Bi₂GeTe₄ ends, before relaxing and in one cell of its face, in Te, Bi at 1.7 Å"], "other_endings": [], "bonding": "shortest distance across 3.95 Å (Te–Ar, the film's atom first); contacts within 1.17 times their covalent radii and 0.7 Å of both atoms' shortest: none", "structure": {"cell_A": [[7.321, 0.0, 0.0], [-3.66, 6.34, 0.0], [0.0, 0.0, 61.44]], "symbols": "Ar Ar Ar Ar Ar Ar Ar Ar Ar Ar Ar Ar Ar Ar Ar Ar Ar Ar Ar Ar Ar Ar Ar Ar Ar Ar Ar Ar Te Bi Te Ge Te Bi Te Te Bi Te Ge Te Bi Te Te Bi Te Ge Te Bi Te Te Bi Te Ge Te Bi Te Te Bi Te Ge Te Bi Te Te Bi Te Ge Te Bi Te", "substrate_atoms": 28, "positions_from_the_learned_potential_A": [[3.63, 6.33, 6.78], [1.79, 1.04, 9.87], [-0.0, 2.11, 13.01], [0.0, 0.0, 15.99], [1.83, 1.06, 18.98], [0.69, 2.5, 22.21], [0.74, 0.44, 25.18], [5.46, 3.16, 6.78], [-0.04, 4.21, 9.87], [-1.83, 5.28, 13.01], [5.49, 3.17, 15.99], [-0.0, 4.23, 18.98], [-1.14, 5.62, 22.18], [-1.3, 3.5, 25.18], [-0.03, 6.33, 6.78], [5.45, 1.04, 9.87], [3.66, 2.11, 13.01], [-0.0, 6.34, 15.99], [5.49, 1.06, 18.98], [4.33, 2.43, 22.19], [4.39, 0.23, 25.18], [1.8, 3.16, 6.78], [3.62, 4.21, 9.87], [1.83, 5.28, 13.01], [1.83, 3.17, 15.99], [3.66, 4.23, 18.98], [2.56, 5.62, 22.21], [2.49, 3.5, 25.4], [4.92, 3.5, 54.66], [3.7, 5.62, 52.87], [6.14, 1.39, 50.72], [4.91, 3.5, 49.04], [3.7, 5.61, 47.36], [6.13, 1.39, 45.21], [4.92, 3.5, 43.41], [3.69, 1.39, 40.16], [6.13, 1.39, 38.36], [4.91, 3.5, 36.22], [0.03, 3.5, 34.53], [6.14, 1.39, 32.87], [4.92, 3.5, 30.72], [0.04, 3.51, 28.92], [1.26, 5.61, 54.66], [3.7, 1.39, 52.87], [2.48, 3.5, 50.72], [1.25, 5.61, 49.04], [3.7, 1.39, 47.36], [2.47, 3.5, 45.21], [1.25, 5.61, 43.41], [0.03, 3.5, 40.16], [2.47, 3.5, 38.36], [1.25, 5.61, 36.22], [3.69, 5.61, 34.53], [2.48, 3.5, 32.87], [1.26, 5.61, 30.72], [3.7, 5.62, 28.92], [1.26, 1.39, 54.66], [0.04, 3.5, 52.87], [-1.18, 5.61, 50.72], [1.25, 1.39, 49.04], [0.04, 3.5, 47.36], [-1.19, 5.62, 45.21], [1.25, 1.39, 43.41], [3.69, 5.61, 40.16], [-1.19, 5.61, 38.36], [1.25, 1.39, 36.22], [3.69, 1.39, 34.53], [-1.19, 5.62, 32.87], [1.26, 1.39, 30.72], [3.69, 1.39, 28.93]], "relaxed_positions_A": [[3.63, 6.33, 6.78], [1.79, 1.04, 9.87], [0.0, 2.11, 13.01], [0.0, 0.0, 15.99], [1.83, 1.06, 18.98], [0.67, 2.48, 22.18], [0.72, 0.41, 25.18], [5.46, 3.16, 6.78], [-0.04, 4.21, 9.87], [-1.83, 5.28, 13.01], [5.49, 3.17, 15.99], [0.0, 4.23, 18.98], [-1.16, 5.62, 22.15], [-1.27, 3.51, 25.18], [-0.03, 6.33, 6.78], [5.45, 1.04, 9.87], [3.66, 2.11, 13.01], [0.0, 6.34, 15.99], [5.49, 1.06, 18.98], [4.31, 2.44, 22.18], [4.37, 0.25, 25.18], [1.8, 3.16, 6.78], [3.62, 4.21, 9.87], [1.83, 5.28, 13.01], [1.83, 3.17, 15.99], [3.66, 4.23, 18.98], [2.53, 5.62, 22.19], [2.49, 3.5, 25.41], [4.92, 3.5, 54.65], [3.7, 5.62, 52.86], [6.14, 1.39, 50.71], [4.91, 3.5, 49.03], [3.7, 5.61, 47.35], [6.14, 1.39, 45.21], [4.92, 3.5, 43.41], [3.7, 1.39, 40.15], [6.13, 1.39, 38.35], [4.92, 3.5, 36.21], [0.03, 3.5, 34.53], [6.14, 1.39, 32.85], [4.92, 3.5, 30.7], [0.04, 3.5, 28.91], [1.26, 5.62, 54.65], [3.7, 1.39, 52.86], [2.48, 3.5, 50.71], [1.25, 5.61, 49.03], [3.7, 1.39, 47.35], [2.48, 3.5, 45.21], [1.26, 5.62, 43.41], [0.04, 3.5, 40.15], [2.47, 3.5, 38.35], [1.26, 5.61, 36.21], [3.69, 5.61, 34.53], [2.48, 3.5, 32.84], [1.26, 5.62, 30.7], [3.7, 5.61, 28.91], [1.26, 1.39, 54.65], [0.04, 3.5, 52.86], [-1.18, 5.62, 50.71], [1.25, 1.39, 49.03], [0.04, 3.5, 47.35], [-1.18, 5.62, 45.21], [1.26, 1.39, 43.41], [3.7, 5.61, 40.15], [-1.19, 5.62, 38.35], [1.26, 1.39, 36.21], [3.69, 1.39, 34.53], [-1.18, 5.62, 32.85], [1.26, 1.39, 30.7], [3.7, 1.39, 28.91]], "largest_force_eV_per_A": 0.021}, "notes_on_the_results": {"warnings": ["Spin–orbit coupling may close or invert Bi₂GeTe₄'s gap, so its edges may be out by a few tenths of an eV.", "The comparison with measurements had no search of the whole zone, and took every spin–orbit shift from r²SCAN, so it doesn't test how the edges of Bi₂GeTe₄ are found here."]}, "run_times": ["structure search with the learned potential PET-MAD and D3 (70 atoms): 115 s on 16 vCPUs (AMD EPYC).", "r²SCAN+rVV10 potentials and edges of a bulk crystal in our DFT code, 2 runs (1 to 7 atoms): 7 to 9 s each on 16 vCPUs (AMD EPYC, Intel Xeon).", "HSE06 band edges of a bulk crystal in our DFT code, 2 runs (1 to 7 atoms): 5 to 14 s each on 16 vCPUs (AMD EPYC).", "r²SCAN+rVV10 relaxation of a slab in our DFT code, 3 runs (28 to 70 atoms): 28 to 144 s each on 16 vCPUs (AMD EPYC, Intel Xeon).", "r²SCAN+rVV10 single point of a slab in our DFT code, 3 runs (28 to 70 atoms): 23 to 116 s each on 16 vCPUs (Intel Xeon).", "HSE06 band edges of Ar, at listed points and over the zone, in our DFT code (1 atoms): 7 s on 16 vCPUs (AMD EPYC).", "HSE06 band edges of Bi₂GeTe₄, at listed points and over the zone, in our DFT code (7 atoms): 21 s on 16 vCPUs (Intel Xeon).", "HSE06 band edges of Bi₂GeTe₄ over the zone, without and with spin–orbit coupling, each started from r²SCAN, in our DFT code (7 atoms): 93 s on 16 vCPUs (Intel Xeon)."]}